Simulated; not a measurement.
{"material": "amorphous Si₆₆Al₂₆Ta₈ oxynitride with 35% N", "family": "silicate, aluminate and oxynitride glasses", "design": {"Al": 26, "Mg": 0, "Sr": 0, "La": 0, "Y": 0, "Sc": 0, "Ta": 8, "Ti": 0, "nitrogen": 35}, "nominal_atomic_percent": {"Si": 25.14, "Al": 9.9, "Ta": 3.05, "O": 40.24, "N": 21.67}, "method": "One small cell of this glass, which a learned potential quenched from the melt. r²SCAN in the DFT code relaxed the atoms without spin, in a cell whose volume the potential had set, and HSE06 was run on the result. A gap lies between a cell's highest filled and lowest empty levels at Γ, so tail and defect states count. The formation energy is from the elements' crystals and O₂ and N₂ molecules, with no correction. The quench is many orders of magnitude faster than any real melt's, and the glass has no hydrogen or pores, so a deposited film may be denser or lighter. This composition may crystallise, unmix or lose nitrogen when it is really melted.", "check_against_measurements": "None of these values has been checked against measurements.", "atoms_in_the_cell": {"Al": 9, "N": 17, "O": 33, "Si": 20, "Ta": 2}, "shows_crystalline_order": false, "formation_energy_ev_per_atom": -2.253, "r2scan_gap_ev": 2.375, "hse06_gap_ev": 3.361, "relaxation": {"converged": true, "steps": 6, "energy_change_ev": -0.149, "largest_force_left_ev_per_angstrom": 0.027}, "structure_from_the_learned_potential": {"cubic_cell_side_angstrom": 10.082, "positions_angstrom": {"Al": [[5.696, 8.623, 2.563], [9.211, 5.497, 7.823], [4.491, 9.876, 7.534], [6.81, 0.569, 8.272], [0.973, 9.67, 1.65], [9.156, 5.357, 0.188], [8.275, 6.584, 5.4], [4.541, 0.849, 4.419], [2.614, 3.933, 5.683]], "N": [[5.122, 1.511, 7.921], [5.828, 4.139, 7.037], [2.711, 3.178, 9.233], [5.997, 1.86, 5.167], [4.878, 0.149, 2.773], [0.978, 2.987, 5.286], [5.504, 3.494, 9.829], [4.641, 5.214, 1.725], [8.839, 0.8, 4.454], [7.124, 5.549, 4.326], [3.835, 5.003, 4.531], [9.41, 4.284, 3.413], [5.162, 7.029, 6.418], [2.943, 6.106, 9.844], [1.079, 8.17, 0.503], [5.745, 6.186, 9.056], [0.565, 4.616, 8.873]], "O": [[2.958, 9.286, 7.907], [4.886, 7.676, 3.906], [9.232, 6.773, 9.198], [0.355, 9.442, 3.321], [7.667, 1.122, 9.628], [7.633, 6.733, 7.106], [2.632, 5.006, 7.105], [1.01, 9.935, 6.245], [5.097, 7.791, 1.08], [2.685, 0.921, 4.358], [2.666, 7.917, 5.644], [7.736, 0.788, 6.873], [5.995, 8.946, 8.13], [9.496, 5.321, 6.025], [2.352, 0.604, 1.69], [3.705, 2.641, 6.055], [4.289, 0.981, 0.093], [4.615, 9.618, 5.75], [4.258, 2.592, 2.018], [0.906, 7.712, 7.726], [6.722, 3.572, 2.406], [7.476, 8.903, 2.87], [0.412, 3.23, 1.041], [2.613, 6.733, 2.414], [0.54, 5.7, 1.338], [8.331, 3.082, 5.662], [9.354, 9.39, 8.887], [0.164, 1.786, 8.981], [8.899, 8.051, 4.851], [9.695, 0.494, 1.118], [8.043, 5.514, 1.501], [7.971, 4.603, 8.863], [2.099, 4.276, 2.837]], "Si": [[5.242, 2.567, 6.52], [6.179, 7.288, 7.778], [0.974, 3.052, 9.552], [5.361, 3.681, 1.493], [9.618, 3.868, 5.097], [1.88, 8.694, 6.865], [0.607, 4.287, 2.272], [3.381, 5.341, 2.905], [3.91, 0.974, 1.702], [0.15, 8.077, 9.154], [8.768, 9.282, 3.788], [6.298, 4.557, 8.709], [7.771, 4.751, 2.9], [4.278, 8.037, 5.335], [1.848, 6.747, 0.964], [9.212, 0.724, 9.716], [7.683, 1.569, 5.462], [4.658, 6.397, 0.386], [2.34, 4.886, 8.685], [4.291, 2.351, 9.296]], "Ta": [[5.502, 5.35, 5.443], [0.89, 1.001, 4.783]]}}, "structure_relaxed_by_dft": {"cubic_cell_side_angstrom": 10.082, "positions_angstrom": {"Al": [[5.706, 8.622, 2.543], [9.207, 5.456, 7.821], [4.498, 9.881, 7.51], [6.829, 0.577, 8.288], [0.973, 9.688, 1.654], [9.127, 5.397, 0.204], [8.283, 6.59, 5.391], [4.571, 0.859, 4.405], [2.612, 3.916, 5.699]], "N": [[5.13, 1.513, 7.916], [5.817, 4.145, 7.036], [2.706, 3.174, 9.229], [6.009, 1.874, 5.148], [4.852, 0.124, 2.769], [0.987, 2.973, 5.268], [5.5, 3.488, 9.835], [4.653, 5.221, 1.719], [8.838, 0.792, 4.453], [7.123, 5.553, 4.334], [3.84, 5.015, 4.53], [9.401, 4.28, 3.413], [5.151, 7.03, 6.413], [2.936, 6.102, 9.843], [1.077, 8.185, 0.505], [5.748, 6.182, 9.066], [0.558, 4.602, 8.886]], "O": [[2.977, 9.275, 7.906], [4.908, 7.645, 3.899], [9.243, 6.78, 9.172], [0.379, 9.456, 3.341], [7.651, 1.121, 9.661], [7.622, 6.716, 7.106], [2.634, 4.996, 7.117], [1.017, 9.954, 6.272], [5.086, 7.802, 1.055], [2.702, 0.932, 4.365], [2.66, 7.935, 5.622], [7.723, 0.79, 6.874], [5.994, 8.94, 8.121], [9.493, 5.308, 6.027], [2.323, 0.667, 1.685], [3.712, 2.624, 6.038], [4.283, 0.967, 0.093], [4.634, 9.606, 5.73], [4.26, 2.591, 2.015], [0.92, 7.733, 7.721], [6.713, 3.567, 2.435], [7.483, 8.886, 2.855], [0.446, 3.2, 1.073], [2.619, 6.754, 2.4], [0.528, 5.698, 1.329], [8.335, 3.074, 5.681], [9.357, 9.41, 8.895], [0.141, 1.788, 9.01], [8.899, 8.061, 4.853], [9.666, 0.482, 1.151], [8.008, 5.532, 1.509], [7.967, 4.594, 8.873], [2.114, 4.287, 2.825]], "Si": [[5.251, 2.564, 6.504], [6.174, 7.283, 7.782], [0.975, 3.035, 9.573], [5.362, 3.675, 1.509], [9.62, 3.842, 5.096], [1.9, 8.704, 6.859], [0.616, 4.287, 2.27], [3.392, 5.362, 2.897], [3.902, 0.973, 1.703], [0.16, 8.099, 9.145], [8.76, 9.29, 3.781], [6.286, 4.548, 8.705], [7.755, 4.757, 2.907], [4.269, 8.036, 5.308], [1.841, 6.753, 0.959], [9.2, 0.728, 9.752], [7.697, 1.562, 5.457], [4.651, 6.404, 0.384], [2.332, 4.881, 8.692], [4.282, 2.334, 9.297]], "Ta": [[5.499, 5.37, 5.427], [0.912, 0.954, 4.76]]}}, "run_times": ["a learned potential's quench at 7 K/ps in LAMMPS, 4 melts to a run, 4 runs (399 atoms): 4,236 to 4,315 s each on 4 vCPUs (AMD EPYC).", "a learned potential's quench of 6 small cells in LAMMPS (79 atoms): 242 s on 4 vCPUs (AMD EPYC).", "r²SCAN relaxation, 6 runs (76 to 82 atoms): 21 to 52 s each on 16 vCPUs (AMD EPYC, Intel Xeon).", "r²SCAN single point, 6 runs (76 to 82 atoms): 8 to 11 s each on 16 vCPUs (AMD EPYC, Intel Xeon).", "HSE06 single point, 6 runs (76 to 82 atoms): 16 to 31 s each on 16 vCPUs (AMD EPYC, Intel Xeon)."]}